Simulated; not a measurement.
{"formula": "Fr3AuSn4", "space_group": "Pmmn", "property": "relaxed structure and formation energy", "method": {"name": "r²SCAN", "program": "dft", "known_error": "On alloys and other crystals with few anions or none in our tests, it missed measured formation enthalpies by 0.05 eV per atom and volumes by 1.5% on average."}, "notes": ["A learned potential took the relaxation's first steps, and DFT finished it. No distortion of lower symmetry was looked for, except any that an order of spins or orbitals brings, so the crystal may be unstable against one.", "The values with spin–orbit coupling rest on a further run, with no atom moved. All the others leave it out.", "The hull is built from a list of measured and predicted phases of these elements, in the same method. Most of those were relaxed by a learned potential and then loosely by DFT, which in a few left the potential's cell as it was.", "A label such as Fr1 counts that element's sites, in the structure's order.", "Our list of phases has no other structure of this formula, so none was compared.", "Nearly all the compounds of Fr from which the hull is built are copies of like elements' compounds, so a missing competing phase is likelier than usual.", "Francium has no stable isotope, so this crystal is radioactive.", "In an intermetallic compound, boride, carbide or silicide of a transition metal, the gap in r²SCAN can be too wide as well as too narrow."], "values": {"formation_energy_eV_per_atom": -0.376, "energy_above_hull_meV_per_atom": 0, "band_gap_eV": 0.94, "gap_is_direct": false, "least_direct_gap_eV": 1.06, "density_g_per_cm3": 6.09, "volume_Å3_per_atom": 45.68, "magnetic_order": "none", "formation_energy_with_spin_orbit_eV_per_atom": -0.379, "band_gap_with_spin_orbit_eV": 0.86, "least_direct_gap_with_spin_orbit_eV": 0.92, "dimensions_of_bonding": 3, "is_polar": false, "nearest_neighbours_Å": {"Au–Sn": 2.81, "Fr–Au": 3.83}, "neighbours": {"Fr1": "2 Au at 3.96 Å, 8 Sn (2 at 4.00, 2 at 4.12 and 4 at 4.40 Å) and 2 Fr at 4.28 Å", "Fr2": "1 Au at 3.83 Å, 8 Sn at 3.97 to 4.44 Å and 3 Fr (1 at 4.28 and 2 at 4.44 Å)", "Au": "4 Sn (2 at 2.81 and 2 at 2.82 Å) and 4 Fr (2 at 3.83 and 2 at 3.96 Å)", "Sn1": "1 Au at 2.81 Å, 3 Sn (2 at 2.94 and 1 at 3.09 Å) and 6 Fr at 3.97 to 4.44 Å", "Sn2": "1 Au at 2.82 Å, 3 Sn (2 at 2.94 and 1 at 3.09 Å) and 6 Fr at 4.00 to 4.24 Å"}, "lowest_mixture_of_other_formulas": [{"formula": "FrSn", "space_group": "P-43n", "share_of_atoms": 0.5, "formation_energy_eV_per_atom": -0.36, "structure_is_by_analogy": true}, {"formula": "FrAuSn2", "space_group": "Cmcm", "share_of_atoms": 0.5, "formation_energy_eV_per_atom": -0.307, "structure_is_by_analogy": true}], "energy_above_that_mixture_meV_per_atom": -43}, "structure": {"origin_choice": 2, "cell": {"a": 7.718, "b": 14.175, "c": 6.68}, "sites": [["Fr", "2a", 0.25, 0.25, 0.0546], ["Fr", "4e", 0.25, 0.0109, 0.6626], ["Au", "2b", 0.25, 0.75, 0.8093], ["Sn", "4e", 0.25, 0.6412, 0.1611], ["Sn", "4f", 0.5501, 0.25, 0.5436]], "relaxed_in": "r²SCAN", "before_relaxation": {"source": "a guess, made by putting other elements into another crystal's structure, with its cell estimated from like compounds, by learned potentials and a fit to DFT's volumes", "space_group": "Pmmn", "origin_choice": 2, "cell": {"a": 7.362, "b": 14.386, "c": 6.735}, "sites": [["Fr", "2a", 0.25, 0.25, 0.0328], ["Fr", "4e", 0.25, 0.005, 0.6865], ["Au", "2b", 0.25, 0.75, 0.8276], ["Sn", "4e", 0.25, 0.6415, 0.1828], ["Sn", "4f", 0.535, 0.25, 0.5239]]}}, "notes_on_the_results": {"notes": ["The formation energy is relative to bcc Fr (a calculated form, as the solid has never been made), fcc Au and grey Sn.", "The relaxed crystal is itself among the listed phases, one built by analogy with a form of Cs₃AuSn₄.", "No moments survive from a start with parallel spins.", "The band gap is indirect, from the zone-boundary point k = (0.5, 0, 0.5) to the zone-boundary point k = (0.5, 0.5, 0). The least direct gap lies at a point near k = (0.39, 0.42, 0). Here k is in the reciprocal axes of the conventional cell."]}, "run_times": {"relaxation_and_ground_state": ["The learned potential PET-MAD, first guess at the structure, which DFT may not use (16 atoms): 13 s on 4 vCPUs (AMD EPYC).", "r²SCAN single point, 2 runs (16 atoms): 37 s (8 k-points) and 2.8 min (18 k-points, spin-polarised) on 4 vCPUs (Intel Xeon).", "r²SCAN relaxation, 2 runs (16 atoms): 2.3 min (60 k-points, 4 steps) and 2.4 min (18 k-points, 8 steps) on 16 vCPUs (Intel Xeon).", "r²SCAN single point with band energies, 2 runs (16 atoms, 18 k-points): 42 s (bands at 29 k-points) and 43 s (bands at 38 k-points) on 16 vCPUs (Intel Xeon).", "r²SCAN single point with band energies (16 atoms, 18 k-points, bands at 11 k-points): 72 s on 4 vCPUs (Intel Xeon).", "r²SCAN+SOC single point with band energies (16 atoms, 8 k-points, bands at 12 k-points): 6.0 min on 16 vCPUs (Intel Xeon).", "Together these used 3.6 vCPU-hours."]}}